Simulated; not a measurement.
{"material": "Pm-3m PbTiO₃(110) on Pnma SrTa₂O₆(100)", "family": "junctions of semiconductors and insulators", "design": {"substrate": "SrTa2O6", "film": "PbTiO3 Pm-3m", "fit": 1}, "method": "One abrupt interface between two stoichiometric slabs in vacuum, at 0 K, with the film strained to the substrate. Indices are on the axes of each space group's standard setting. Each crystal was relaxed beforehand in r²SCAN+rVV10 in VASP. The learned potential PET-MAD ranked its faces and endings, and with D3 chose the arrangement, and but for magnetic metals and some other magnets set the film's thinning and inner displacements and each slab's far face, which DFT holds as they are. r²SCAN+rVV10 in our DFT code (PAW, 480 eV, dipole correction) relaxed up to 6 Å on each side of the interface, and the same atoms of each slab alone, for up to three pairs of endings. The values are those of the pair with the highest work of separation less the cost of its two cuts, which is the potential's less what the bare slabs gain in DFT. Band edges are those of the unstrained bulk crystals in HSE06, plus any spin–orbit shift from r²SCAN in VASP, lined up by the atoms' potentials in each slab's middle, and followed to the interface along any field there.", "check_against_measurements": {"summary": "The valence offsets were compared with published measurements on 103 pairs, whatever face was measured, and the conduction offsets on 40, many of them derived from measured gaps. They were 0.91 and 0.93 eV off (root mean square). Half of the valence offsets were within 0.38 eV, but 19 missed by over 1 eV, and the worst by 3.9 eV. Sorted afterwards, those with a face that is said to be made neutral by a partly filled plane, or with a warning of a field, did no better than predicting no change, and those with a gap of over 6 eV were about 1.2 eV off. The work and the dipole are unchecked. About a fifth of the library was added after this comparison: most of its magnets, ordered alloys and semimetals, every crystal of over 24 atoms, and those with Pr, Nd or a noble gas.", "properties": {"valence offset": {"bar": "missed, with a mean error in a change of 0.92 eV, against a bar of 0.35 and 1.76 for predicting no change", "least_change_taken_as_resolved": "0.95 eV"}, "conduction offset": {"bar": "missed, with a mean error in a change of 0.70 eV, against a bar of 0.35 and 1.42 for predicting no change", "least_change_taken_as_resolved": "0.95 eV"}}}, "warnings": ["Only those faces of SrTa₂O₆ that have small cells were tried, so it may have one of lower energy.", "Nothing tests how far the two crystals would react in time, or whether this interface could be grown. Other faces, endings or oxygen contents can give very different values."], "caution": "Some of these results are doubtful; see the notes after them.", "substrate": {"formula": "SrTa2O6", "space_group": "Pnma", "lattice_lengths_A": [11.004, 7.622, 5.608], "face": "(100)", "cells_in_the_ending": 1, "outer_planes_before_relaxing": "SrO₂, Ta₂O₂ at 1.3 Å, O₂ at 2.1 Å, O₂ at 2.9 Å", "on_the_relaxed_bare_face": "each element's outermost atom lies at a depth of 0.0 Å for O, 0.4 Å for Sr and 1.6 Å for Ta", "hse06_gap_eV": 4.8, "r2scan_rvv10_gap_without_spin_orbit_coupling_eV": 3.81, "spin_orbit_coupling_included": true, "bare_ionisation_energy_eV": 7.84, "bare_electron_affinity_eV": 3.03}, "film": {"formula": "PbTiO3", "space_group": "Pm-3m", "lattice_lengths_A": [3.93, 3.93, 3.93], "face": "(110)", "cells_in_the_ending": 1, "outer_planes_before_relaxing": "O, PbTiO at 1.4 Å, O₂ at 2.8 Å (the cut goes through a plane of O₂, and leaves it partly filled, with O)", "on_the_relaxed_bare_face": "each element's outermost atom lies at a depth of 0.0 Å for Pb, 0.5 Å for O and 1.7 Å for Ti", "note": "The lattice lengths are the unstrained crystal's, and the bare levels the strained film's.", "hse06_gap_eV": 2.71, "r2scan_rvv10_gap_without_spin_orbit_coupling_eV": 1.91, "spin_orbit_coupling_included": true, "bare_ionisation_energy_eV": 5.56, "bare_electron_affinity_eV": 2.85}, "fit": "2 cells of PbTiO₃(110) on 1 of SrTa₂O₆(100), with [1-10] along [001], in 42.7 Å² and 142 atoms; the film is strained by +0.9% and −3.0% in the plane and +1.0% along its normal", "values": {"valence_offset_eV": 1.16, "conduction_offset_eV": -0.94, "work_of_separation_J_per_m2": 2.36, "shortest_distance_across_A": 2.11, "interface_dipole_eV": -1.12, "alignment": "straddling (type I), with the lower conduction edge in PbTiO₃ and the higher valence edge in PbTiO₃"}, "standard_errors": {}, "definitions": {"valence_offset_eV": "The film's valence edge less the substrate's.", "conduction_offset_eV": "The film's conduction edge less the substrate's.", "work_of_separation_J_per_m2": "The energy to part the interface into two relaxed slabs, with the film still strained.", "shortest_distance_across_A": "The shortest distance between an atom of the substrate and one of the film.", "interface_dipole_eV": "How far joining raises the film's levels against the substrate's, from where a common vacuum level puts them."}, "search": ["the learned potential PET-MAD, with D3's dispersion, relaxed 32 placings, and has a work of separation of 2.33 J/m² for this one", "SrTa₂O₆ ends, before relaxing and in one cell of its face, in SrO₂, Ta₂O₂ at 1.3 Å, O₂ at 2.1 Å, O₂ at 2.9 Å", "PbTiO₃ ends, before relaxing and in one cell of its face, in O, PbTiO at 1.4 Å, O₂ at 2.8 Å (the cut goes through a plane of O₂, and leaves it partly filled, with O)"], "other_endings": [], "bonding": "shortest distance across 2.11 Å (O–Ta, the film's atom first); contacts within 1.17 times their covalent radii and 0.7 Å of both atoms' shortest: O–Ta 4.7 per nm² at 2.11 Å, Ti–O 4.7 per nm² at 2.18 Å, O–Sr 7.0 per nm² at 2.56–2.57 Å", "structure": {"cell_A": [[5.608, 0.0, 0.0], [0.0, 7.622, 0.0], [0.0, 0.0, 56.0]], "symbols": "O O Sr O Ta Ta O O O O O O Ta Ta O Sr O O O O Sr O Ta Ta O O O O O O Ta Ta O Sr O O O O Sr O Ta Ta O O O O O O Ta Ta O Sr O O O O Sr O Ta Ta O O O O O O Ta Ta O Sr O O O Pb Ti O O O Pb Ti O O O Pb Ti O O O Pb Ti O O O Pb Ti O O O Pb Ti O O O Pb Ti O O O Pb Ti O O O Pb Ti O O O Pb Ti O O O Pb Ti O O O Pb Ti O O O Pb Ti O O O Pb Ti O O", "substrate_atoms": 72, "positions_from_the_learned_potential_A": [[3.25, 0.17, 7.34], [3.26, 3.65, 7.34], [4.84, 1.91, 7.73], [1.99, 5.72, 8.78], [2.43, 7.59, 8.93], [2.44, 3.85, 8.93], [2.75, 1.91, 9.29], [0.53, 3.45, 9.31], [0.52, 0.36, 9.31], [3.59, 4.26, 10.4], [3.59, 7.18, 10.4], [0.25, 5.72, 11.06], [5.37, 0.01, 11.07], [5.37, 3.79, 11.07], [4.87, 1.91, 11.24], [2.58, 5.72, 12.27], [1.22, 0.27, 12.36], [1.22, 3.55, 12.36], [4.38, 7.36, 12.9], [4.38, 4.08, 12.9], [3.02, 1.91, 13.07], [0.79, 5.72, 14.07], [0.21, 7.59, 14.2], [0.21, 3.84, 14.2], [5.43, 1.91, 14.25], [2.02, 3.43, 14.98], [2.02, 0.38, 14.98], [4.83, 4.19, 15.8], [4.83, 7.24, 15.8], [2.62, 5.72, 16.52], [3.02, 0.03, 16.57], [3.02, 3.78, 16.57], [3.59, 1.91, 16.71], [0.21, 5.72, 17.7], [1.58, 0.26, 17.87], [1.58, 3.55, 17.87], [4.03, 7.36, 18.4], [4.03, 4.08, 18.4], [5.39, 1.91, 18.57], [2.01, 5.72, 19.57], [2.59, 7.59, 19.71], [2.59, 3.84, 19.71], [2.99, 1.91, 19.75], [0.78, 3.43, 20.48], [0.78, 0.38, 20.48], [3.59, 4.19, 21.3], [3.59, 7.24, 21.3], [0.18, 5.72, 22.02], [5.4, 0.03, 22.07], [5.4, 3.78, 22.07], [4.82, 1.91, 22.21], [2.59, 5.72, 23.21], [1.22, 0.26, 23.38], [1.22, 3.55, 23.38], [4.36, 7.36, 23.87], [4.36, 4.07, 23.88], [3.01, 1.91, 24.16], [0.76, 5.72, 25.16], [0.18, 7.61, 25.19], [0.18, 3.83, 25.18], [5.46, 1.9, 25.18], [1.91, 3.47, 26.17], [1.91, 0.33, 26.17], [4.64, 4.09, 26.65], [4.64, 7.34, 26.65], [2.76, 5.71, 27.75], [2.96, 0.06, 27.75], [2.96, 3.75, 27.75], [3.42, 1.9, 27.93], [0.2, 5.72, 28.09], [1.6, 0.08, 29.12], [1.6, 3.73, 29.12], [4.02, 7.62, 48.66], [2.71, 5.72, 47.57], [5.38, 7.62, 47.59], [0.32, 5.72, 47.81], [1.68, 0.0, 46.22], [4.46, 7.62, 46.02], [5.51, 5.71, 44.64], [2.79, 7.62, 44.76], [3.06, 5.71, 44.71], [4.39, 7.62, 43.3], [1.59, 0.0, 43.3], [2.99, 5.71, 41.9], [0.19, 7.62, 41.9], [0.19, 5.71, 41.9], [1.59, 7.62, 40.49], [4.39, 0.0, 40.49], [0.18, 5.71, 39.09], [2.99, 7.62, 39.09], [3.0, 5.71, 39.09], [4.39, 7.62, 37.69], [1.59, 0.0, 37.69], [2.99, 5.71, 36.28], [0.19, 7.62, 36.28], [0.19, 5.71, 36.28], [1.66, 0.01, 34.9], [4.46, 7.61, 34.88], [5.57, 5.72, 33.48], [2.87, 0.01, 33.48], [3.09, 5.71, 33.47], [4.5, 7.58, 32.1], [1.71, 0.04, 32.03], [2.8, 5.72, 30.75], [0.02, 0.02, 30.63], [0.4, 5.71, 30.64], [4.35, 7.42, 29.32], [4.02, 3.81, 48.66], [2.71, 1.9, 47.57], [5.38, 3.81, 47.59], [0.32, 1.91, 47.81], [1.68, 3.81, 46.22], [4.46, 3.81, 46.02], [5.51, 1.9, 44.64], [2.79, 3.81, 44.76], [3.06, 1.9, 44.71], [4.39, 3.81, 43.3], [1.59, 3.81, 43.3], [2.99, 1.9, 41.9], [0.19, 3.81, 41.9], [0.19, 1.9, 41.9], [1.59, 3.81, 40.49], [4.39, 3.81, 40.49], [0.18, 1.9, 39.09], [2.99, 3.81, 39.09], [3.0, 1.9, 39.09], [4.39, 3.81, 37.69], [1.59, 3.81, 37.69], [2.99, 1.9, 36.28], [0.19, 3.81, 36.28], [0.19, 1.9, 36.28], [1.66, 3.8, 34.9], [4.46, 3.82, 34.88], [5.58, 1.91, 33.48], [2.87, 3.8, 33.48], [3.14, 1.9, 33.49], [4.5, 3.84, 32.1], [1.71, 3.77, 32.03], [2.71, 1.91, 30.64], [0.02, 3.79, 30.63], [0.23, 1.9, 30.68], [4.35, 4.01, 29.32]], "relaxed_positions_A": [[3.25, 0.17, 7.34], [3.26, 3.65, 7.34], [4.84, 1.91, 7.73], [1.99, 5.72, 8.78], [2.43, 7.59, 8.93], [2.44, 3.85, 8.93], [2.75, 1.91, 9.29], [0.53, 3.45, 9.31], [0.52, 0.36, 9.31], [3.59, 4.26, 10.4], [3.59, 7.18, 10.4], [0.25, 5.72, 11.06], [5.37, 0.01, 11.07], [5.37, 3.79, 11.07], [4.87, 1.91, 11.24], [2.58, 5.72, 12.27], [1.22, 0.27, 12.36], [1.22, 3.55, 12.36], [4.38, 7.36, 12.9], [4.38, 4.08, 12.9], [3.02, 1.91, 13.07], [0.79, 5.72, 14.07], [0.21, 7.59, 14.2], [0.21, 3.84, 14.2], [5.43, 1.91, 14.25], [2.02, 3.43, 14.98], [2.02, 0.38, 14.98], [4.83, 4.19, 15.8], [4.83, 7.24, 15.8], [2.62, 5.72, 16.52], [3.02, 0.03, 16.57], [3.02, 3.78, 16.57], [3.59, 1.91, 16.71], [0.21, 5.72, 17.7], [1.58, 0.26, 17.87], [1.58, 3.55, 17.87], [4.03, 7.36, 18.4], [4.03, 4.08, 18.4], [5.39, 1.91, 18.57], [2.01, 5.72, 19.57], [2.59, 7.59, 19.71], [2.59, 3.84, 19.71], [2.99, 1.91, 19.75], [0.78, 3.43, 20.48], [0.78, 0.38, 20.48], [3.59, 4.19, 21.3], [3.59, 7.24, 21.3], [0.18, 5.72, 22.02], [5.4, 0.03, 22.07], [5.4, 3.78, 22.07], [4.82, 1.91, 22.21], [2.59, 5.72, 23.21], [1.22, 0.26, 23.38], [1.22, 3.55, 23.38], [4.37, 7.36, 23.87], [4.37, 4.08, 23.87], [3.01, 1.91, 24.14], [0.76, 5.72, 25.17], [0.19, 7.61, 25.19], [0.19, 3.82, 25.19], [5.43, 1.91, 25.18], [1.92, 3.46, 26.16], [1.92, 0.35, 26.16], [4.65, 4.09, 26.66], [4.65, 7.34, 26.66], [2.74, 5.71, 27.71], [2.97, 0.05, 27.75], [2.97, 3.75, 27.75], [3.41, 1.9, 27.94], [0.21, 5.72, 28.08], [1.61, 0.07, 29.13], [1.61, 3.74, 29.13], [4.02, 7.62, 48.67], [2.7, 5.72, 47.58], [5.38, 7.62, 47.6], [0.31, 5.72, 47.81], [1.67, 0.0, 46.23], [4.46, 7.62, 46.03], [5.51, 5.72, 44.64], [2.79, 7.62, 44.77], [3.05, 5.72, 44.72], [4.39, 7.62, 43.31], [1.58, 0.0, 43.31], [2.98, 5.71, 41.9], [0.18, 7.62, 41.9], [0.19, 5.71, 41.9], [1.58, 7.62, 40.5], [4.39, 0.0, 40.5], [0.18, 5.71, 39.09], [2.99, 7.62, 39.1], [2.99, 5.71, 39.1], [4.39, 7.62, 37.69], [1.58, 0.0, 37.69], [2.98, 5.71, 36.29], [0.18, 7.62, 36.29], [0.19, 5.71, 36.29], [1.65, 0.01, 34.9], [4.46, 7.61, 34.88], [5.58, 5.71, 33.47], [2.88, 0.01, 33.48], [3.08, 5.71, 33.47], [4.5, 7.58, 32.1], [1.7, 0.04, 32.03], [2.81, 5.71, 30.77], [0.02, 0.02, 30.62], [0.4, 5.71, 30.65], [4.35, 7.4, 29.32], [4.02, 3.81, 48.67], [2.7, 1.91, 47.58], [5.38, 3.81, 47.6], [0.31, 1.91, 47.81], [1.67, 3.81, 46.23], [4.46, 3.81, 46.03], [5.51, 1.9, 44.64], [2.79, 3.81, 44.77], [3.05, 1.91, 44.72], [4.39, 3.81, 43.31], [1.58, 3.81, 43.31], [2.98, 1.9, 41.9], [0.18, 3.81, 41.9], [0.19, 1.9, 41.9], [1.58, 3.81, 40.5], [4.39, 3.81, 40.5], [0.18, 1.9, 39.09], [2.99, 3.81, 39.1], [2.99, 1.9, 39.1], [4.39, 3.81, 37.69], [1.58, 3.81, 37.69], [2.98, 1.9, 36.29], [0.18, 3.81, 36.29], [0.19, 1.9, 36.29], [1.65, 3.8, 34.9], [4.46, 3.82, 34.88], [5.59, 1.9, 33.47], [2.88, 3.8, 33.48], [3.14, 1.9, 33.48], [4.5, 3.85, 32.1], [1.7, 3.77, 32.03], [2.71, 1.9, 30.65], [0.02, 3.79, 30.62], [0.23, 1.9, 30.68], [4.35, 4.03, 29.32]], "largest_force_eV_per_A": 0.057}, "notes_on_the_results": {"warnings": ["PbTiO₃'s bare levels, and so the dipole, are those of its partly filled plane, and may be far from a real surface's. So may the line-up, where the crystals hardly bond.", "Alone, the slab of PbTiO₃ has rearranged, moving an atom of Pb by 1.6 Å. Its bare levels are that slab's, and the work is measured against it."]}, "run_times": ["structure search with the learned potential PET-MAD and D3 (142 atoms): 493 s on 16 vCPUs (AMD EPYC).", "r²SCAN+rVV10 potentials and edges of a bulk crystal in our DFT code, 2 runs (5 to 36 atoms): 7 to 10 s each on 16 vCPUs (AMD EPYC).", "HSE06 band edges of a bulk crystal in our DFT code (36 atoms): 20 s on 60 vCPUs (AMD EPYC).", "HSE06 band edges of a bulk crystal in our DFT code (5 atoms): 5 s on 16 vCPUs (AMD EPYC).", "r²SCAN+rVV10 relaxation of a slab in our DFT code, 3 runs (70 to 142 atoms): 73 to 294 s each on 16 vCPUs (AMD EPYC, Intel Xeon).", "r²SCAN+rVV10 single point of a slab in our DFT code, 3 runs (70 to 142 atoms): 41 to 211 s each on 16 vCPUs (AMD EPYC, Intel Xeon)."]}